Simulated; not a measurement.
{"property": "nucleation of a metal on a surface: a small cluster, flat against heaped", "metal": "Cu", "atoms": 2, "substrate": "Ti(0001)", "series": ["Cu clusters on Ti(0001), by the number of atoms", "Clusters of 2 atoms on Ti(0001), by the metal", "Clusters of 2 Cu atoms, by the substrate"], "slab": "The slab was cut from the bulk crystal, and its lowest 32 atoms are held. Its cell has 64 atoms.", "method": "Plane-wave PAW DFT, with a dipole correction, a 3×3 k-mesh and 0.15 eV of Gaussian smearing, from which the energies are extrapolated to none. PBEsol (cutoff 420 eV) chose the structures. r²SCAN+rVV10 (450 eV) and RPBE (420 eV) relaxed those again wherever they give a value, with no wider search. Each of these has its own lattice constant, with r²SCAN+rVV10's c/a. In the DFT code each final energy had a search for lower electronic states with collinear spins, which doesn't try every magnetic order. There is no spin–orbit, zero-point or thermal term, and no vibrations were calculated. The free atom is in each method's lowest state, which needn't be the real atom's.", "search": "The learned potentials PET-MAD-S v1.6.0 and PET-OMat-S v1.0.0 (with D3) relaxed 200 random, grown and altered starts, and any that split or came within 4.3 Å of its periodic image was dropped. PBEsol at 420 eV on a 2×2 k-mesh shifted off Γ began to relax 7 of their low structures, and went on with 6, of which 2 had the full settings. A potential also chose some of the relaxations' steps, but every structure here ends on DFT's own forces (at most 0.06 eV/Å, or 0.08 in the other relaxed methods).", "definitions": "A cluster is heaped if an atom sits on top of others, or stands over 1.2 Å above one and clearly further from the slab, so an upright one counts. Any other is called flat, and can be tilted, puckered or even three-dimensional. Either may be a saddle. One under which a bond of the slab has parted counts apart, as reacted. Reactions, alloying and defects weren't searched for. But for their difference, the energies are of the lower of flat and heaped, and a positive binding is a gain.", "known_errors": "This method missed our own marks against measurements. In r²SCAN+rVV10, dimers' binding on metals had a median error of 47% (0.09 eV; always guessing the measured median gives 34%), too strong in 6 of 14, with the right sign in 10 of 11 changes over 0.1 eV. Lone atoms' binding, nearly all on metals, had a median error of 26% (0.53 eV; always guessing the measured median gives 15%), too strong in 21 of 26, with the right sign in 48 of 62 changes over 0.1 eV. Whether the flat cluster of six is the lower gave the observed wetting in 50 of 59 pairs, and wrongly said 'wets' in 9 and 'does not wet' in 0, while guessing that metals alone are wetted gets 50. No nitride, silica or passivated face was among these. A search of twice the effort from another seed, on 25 random pairs of this sort, ended over 0.1 eV lower for 8 of 129 structures and as much higher for 1 (by at most 1.2 eV, or 11% of that one's binding against free atoms). It found 6 forms that the first hadn't, and missed 3. With a denser mesh (and a metal one layer thicker) or a wider sheet, the binding per atom of 12 clusters of four against free atoms moved by at most 0.09 eV (2%). Heaped less flat moved by at most 0.11 eV (10% of its mean size), but for one case whose new search missed the lowest heap, by 2.0 eV.", "doubts": ["Some of these results are doubtful; see the notes after them."], "energies_eV": {"binding per atom, against lone adatoms": {"PBEsol": 0.12, "r²SCAN+rVV10": 0.25, "RPBE": 0.12}, "binding of the last atom, against a lone adatom": {"PBEsol": 0.24, "r²SCAN+rVV10": 0.51, "RPBE": 0.25}, "energy per atom over the bulk metal": {"PBEsol": 0.08, "r²SCAN+rVV10": 0.27, "RPBE": -0.12}, "binding per atom, against free atoms": {"PBEsol": 4.0, "r²SCAN+rVV10": 3.87, "RPBE": 3.16}}, "agreement_on_the_sign": {"binding per atom, against lone adatoms": "all 3 methods agree"}, "forms_not_found": {"heaped": "Of the heaped structures that PBEsol followed, 2 became flat."}, "structures_in_PBEsol": {"surface_cell_ang": [[11.6, 0.0], [5.8, 10.05]], "flat": {"shape": "a line", "raised_atoms": 0, "distances_between_neighbours_ang": [2.53], "each_atom's_nearest_in_the_slab_ang": ["Ti 2.40, Ti 2.56, Ti 2.68", "Ti 2.40, Ti 2.56, Ti 2.71"], "heights_over_the_clean_slab's_highest_atom_but_H_ang": [1.79, 1.81], "largest_move_of_a_slab_atom_but_H_ang": 0.23, "atoms'_Hirshfeld_moments_muB": [0.0, 0.0], "moment_of_the_cell_muB": 14.6, "work_function_eV": 4.37, "binding_within_the_cluster_lifted_off_and_frozen_eV": 2.1, "binding_of_that_frozen_cluster_to_the_slab_eV": 5.9, "distance_to_its_periodic_image_ang": 9.5, "atoms_from_its_middle_ang": ["Cu 1.11 -0.60 -0.01", "Cu -1.11 0.60 0.01"], "nearest_slab_atoms_ang": ["Ti 0.11 0.25 -2.03", "Ti -2.85 0.23 -1.83", "Ti 1.54 -2.34 -1.83", "Ti 2.99 0.20 -1.74", "Ti -1.39 2.67 -1.72", "Ti -1.27 -2.18 -1.62"]}}, "lone_adatom": {"binding_against_the_free_atom_eV": {"PBEsol": 3.88, "r²SCAN+rVV10": 3.61, "RPBE": 3.04}, "in_PBEsol": {"each_atom's_nearest_in_the_slab_ang": ["Ti 2.51, Ti 2.51, Ti 2.53"], "heights_over_the_clean_slab's_highest_atom_but_H_ang": [1.81], "largest_move_of_a_slab_atom_but_H_ang": 0.09, "atoms'_Hirshfeld_moments_muB": [0.0], "moment_of_the_cell_muB": 15.2, "work_function_eV": 4.4}}, "free_atom's_unpaired_electrons": {"PBEsol": 1.0, "r²SCAN+rVV10": 1.0, "RPBE": 1.0}, "bulk_metal_cohesive_energy_eV": {"PBEsol": 4.08, "r²SCAN+rVV10": 4.14, "RPBE": 3.04}, "clean_slab_in_PBEsol": {"work_function_eV": 4.47}, "notes_on_the_results": {"doubts": ["The program questioned the state or energy of the lone adatom in PBEsol (unconfirmed_state), the flat cluster in PBEsol (unconfirmed_state) and the clean slab in PBEsol (unconfirmed_state).", "The clean slab is magnetic in PBEsol, r²SCAN+rVV10 and RPBE, which may be an artefact, and the energies there include whatever of that magnetism the metal quenches."]}, "run_times": ["search for a cluster's structures on the learned potential PET-MAD-S v1.6.0, 2 runs (65 to 66 atoms): 153 to 278 s each on 8 vCPUs (AMD EPYC, Intel Xeon).", "search for a cluster's structures on the learned potential PET-OMat-S v1.0.0, 2 runs (65 to 66 atoms): 96 to 157 s each on 8 vCPUs (AMD EPYC, Intel Xeon).", "PBEsol points of a first look at a cluster (first steps chosen on PET-MAD-S v1.6.0, corrected to them), in the DFT code, 5 runs (65 to 66 atoms): 172 to 305 s each on 8 vCPUs (AMD EPYC, Intel Xeon).", "PBEsol points of a first look at a cluster (first steps chosen on PET-OMat-S v1.0.0, corrected to them), in the DFT code, 8 runs (65 to 66 atoms): 164 to 533 s each on 8 vCPUs (AMD EPYC, Intel Xeon).", "PBEsol points that relax a cluster (first steps chosen on PET-OMat-S v1.0.0, corrected to them), in the DFT code, 2 runs (66 atoms): 1,327 to 1,784 s each on 8 vCPUs (Intel Xeon).", "PBEsol points that relax a cluster, with the search for lower states (first steps chosen on PET-OMat-S v1.0.0, corrected to them), in the DFT code, 2 runs (66 atoms): 1,153 to 1,495 s each on 16 vCPUs (AMD EPYC).", "r²SCAN+rVV10 points that relax a cluster, with the search for lower states (first steps chosen on PET-OMat-S v1.0.0, corrected to them), in the DFT code (66 atoms): 993 s on 16 vCPUs (AMD EPYC).", "RPBE points that relax a cluster, with the search for lower states (first steps chosen on PET-OMat-S v1.0.0, corrected to them), in the DFT code (66 atoms): 1,229 s on 16 vCPUs (Intel Xeon).", "PBEsol single points of a cluster lifted off its slab, with the search for lower states, in the DFT code (2 atoms): 10 s on 8 vCPUs (Intel Xeon).", "r²SCAN+rVV10 relaxation of a bulk metal in the DFT code, 2 runs (1 to 2 atoms): 8 to 12 s each on 8 vCPUs (AMD EPYC).", "r²SCAN+rVV10 relaxation of a clean slab (64 atoms): 1,666 s on 16 vCPUs (AMD EPYC).", "PBEsol relaxation of a bulk metal in the DFT code, 2 runs (1 to 2 atoms): 7 to 9 s each on 8 vCPUs (AMD EPYC).", "PBEsol relaxation of a clean slab, 2 runs (64 atoms): 190 to 1,103 s each on 16 vCPUs (AMD EPYC).", "test of whether clusters break a slab's bonds, on the learned potential PET-MAD-S v1.6.0 (68 atoms): 114 s on 4 vCPUs (AMD EPYC).", "test of whether clusters break a slab's bonds, on the learned potential PET-OMat-S v1.0.0 (68 atoms): 93 s on 4 vCPUs (AMD EPYC).", "PBEsol points that relax a cluster, with the search for lower states (first steps chosen on PET-MAD-S v1.6.0, corrected to them), in the DFT code, 2 runs (65 atoms): 3,179 to 3,339 s each on 16 vCPUs (Intel Xeon).", "r²SCAN+rVV10 points that relax a cluster, with the search for lower states (first steps chosen on PET-MAD-S v1.6.0, corrected to them), in the DFT code (65 atoms): 780 s on 16 vCPUs (AMD EPYC).", "RPBE relaxation of a bulk metal in the DFT code, 2 runs (1 to 2 atoms): 6 to 9 s each on 8 vCPUs (AMD EPYC).", "RPBE relaxation of a clean slab, 2 runs (64 atoms): 91 to 288 s each on 16 vCPUs (AMD EPYC).", "RPBE points that relax a cluster, with the search for lower states (first steps chosen on PET-MAD-S v1.6.0, corrected to them), in the DFT code (65 atoms): 327 s on 16 vCPUs (AMD EPYC).", "PBEsol single point of a clean slab, with the search for lower states, in the DFT code (64 atoms): 1,028 s on 16 vCPUs (AMD EPYC).", "PBEsol states of a free atom in the DFT code (1 atoms): 11 s on 8 vCPUs (AMD EPYC).", "r²SCAN+rVV10 single point of a clean slab, with the search for lower states, in the DFT code (64 atoms): 422 s on 16 vCPUs (AMD EPYC).", "r²SCAN+rVV10 states of a free atom in the DFT code (1 atoms): 31 s on 8 vCPUs (AMD EPYC).", "RPBE single point of a clean slab, with the search for lower states, in the DFT code (64 atoms): 314 s on 16 vCPUs (AMD EPYC).", "RPBE states of a free atom in the DFT code (1 atoms): 11 s on 8 vCPUs (AMD EPYC)."]}